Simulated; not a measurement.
{"material": "amorphous Si₆₃Y₃₇ oxide", "family": "silicate, aluminate and oxynitride glasses", "design": {"Al": 0, "Mg": 0, "Sr": 0, "La": 0, "Y": 37, "Sc": 0, "Ta": 0, "Ti": 0, "nitrogen": 0}, "nominal_atomic_percent": {"Si": 22.38, "Y": 13.14, "O": 64.48}, "method": "One small cell of this glass, which a learned potential quenched from the melt. r²SCAN in the DFT code relaxed the atoms without spin, in a cell whose volume the potential had set, and HSE06 was run on the result. A gap lies between a cell's highest filled and lowest empty levels at Γ, so tail and defect states count. The formation energy is from the elements' crystals and O₂ and N₂ molecules, with no correction. The quench is many orders of magnitude faster than any real melt's, and the glass has no hydrogen or pores, so a deposited film may be denser or lighter. This composition may crystallise or unmix when it is really melted.", "check_against_measurements": "None of these values has been checked against measurements.", "atoms_in_the_cell": {"O": 49, "Si": 17, "Y": 10}, "shows_crystalline_order": false, "formation_energy_ev_per_atom": -3.235, "r2scan_gap_ev": 5.117, "hse06_gap_ev": 6.205, "relaxation": {"converged": true, "steps": 12, "energy_change_ev": -0.173, "largest_force_left_ev_per_angstrom": 0.035}, "structure_from_the_learned_potential": {"cubic_cell_side_angstrom": 10.193, "positions_angstrom": {"O": [[8.827, 3.658, 4.337], [6.886, 6.809, 0.593], [1.969, 6.235, 4.012], [3.27, 0.16, 7.289], [9.588, 9.308, 3.814], [2.793, 9.695, 2.54], [5.412, 3.836, 0.188], [8.682, 8.448, 0.119], [8.527, 2.055, 2.287], [3.958, 5.985, 5.682], [0.457, 4.431, 7.233], [5.027, 1.992, 8.333], [0.206, 3.443, 9.691], [7.267, 2.026, 6.572], [7.53, 0.327, 8.513], [2.301, 3.407, 5.322], [4.145, 4.623, 3.269], [2.058, 8.44, 5.508], [9.595, 2.02, 7.715], [9.706, 7.322, 7.172], [4.453, 8.909, 0.818], [1.796, 5.305, 0.337], [5.74, 4.359, 7.732], [1.966, 2.274, 8.147], [7.866, 8.885, 5.891], [3.451, 2.1, 3.398], [9.485, 5.944, 10.149], [8.98, 6.868, 2.296], [1.596, 8.352, 0.823], [5.192, 3.189, 5.217], [0.855, 10.052, 8.245], [7.145, 8.191, 3.542], [7.195, 0.525, 4.064], [2.017, 7.094, 8.432], [3.049, 4.964, 8.046], [4.332, 7.111, 3.133], [1.992, 0.787, 5.098], [10.008, 4.244, 1.934], [6.494, 0.286, 1.663], [7.153, 6.341, 6.671], [2.737, 0.398, 9.993], [5.641, 8.57, 8.065], [5.988, 2.615, 2.864], [4.191, 6.345, 9.862], [4.427, 9.757, 5.165], [6.829, 5.511, 3.416], [8.87, 6.662, 4.832], [7.501, 2.905, 9.056], [0.76, 2.32, 3.371]], "Si": [[8.475, 6.973, 0.742], [9.565, 3.104, 3.037], [2.056, 2.202, 4.299], [3.588, 6.018, 4.083], [2.88, 9.79, 5.743], [4.676, 3.108, 3.696], [7.895, 6.682, 3.512], [0.495, 3.119, 8.125], [2.729, 5.925, 9.33], [0.273, 4.7, 0.475], [7.091, 1.424, 2.631], [8.378, 7.322, 6.287], [2.886, 9.365, 0.91], [8.091, 9.366, 4.314], [2.195, 0.653, 8.476], [8.039, 1.776, 7.994], [5.899, 3.257, 8.978]], "Y": [[4.968, 9.227, 3.035], [1.5, 6.128, 6.369], [0.295, 8.255, 9.068], [5.104, 6.506, 7.64], [5.804, 0.213, 6.933], [7.221, 4.112, 5.635], [1.199, 8.273, 3.261], [3.742, 3.3, 6.943], [6.51, 9.158, 9.998], [5.319, 5.547, 1.449]]}}, "structure_relaxed_by_dft": {"cubic_cell_side_angstrom": 10.193, "positions_angstrom": {"O": [[8.763, 3.748, 4.356], [6.862, 6.784, 0.495], [1.951, 6.26, 4.048], [3.387, 0.147, 7.29], [9.591, 9.35, 3.778], [2.813, 9.732, 2.48], [5.393, 3.851, 0.247], [8.695, 8.376, 10.182], [8.509, 2.119, 2.3], [3.942, 6.065, 5.716], [0.252, 4.205, 7.28], [5.078, 1.962, 8.397], [0.292, 3.37, 9.812], [7.35, 2.011, 6.669], [7.458, 0.307, 8.584], [2.245, 3.72, 5.352], [4.181, 4.709, 3.312], [2.143, 8.701, 5.262], [9.61, 1.792, 7.997], [9.722, 7.208, 7.063], [4.49, 8.825, 0.833], [1.791, 5.341, 0.352], [5.688, 4.326, 7.774], [1.956, 2.165, 8.171], [7.866, 8.857, 5.862], [3.372, 2.291, 3.433], [9.472, 5.866, 10.106], [8.958, 6.902, 2.198], [1.654, 8.318, 0.737], [5.19, 3.221, 5.254], [0.99, 9.89, 8.153], [7.137, 8.241, 3.484], [7.225, 0.556, 4.081], [1.994, 6.933, 8.297], [2.899, 4.734, 8.065], [4.275, 7.19, 3.162], [2.146, 1.155, 5.35], [10.017, 4.301, 1.997], [6.503, 0.326, 1.655], [7.16, 6.306, 6.641], [2.836, 0.34, 9.959], [5.663, 8.547, 8.062], [5.951, 2.602, 2.896], [4.154, 6.299, 9.719], [4.502, 9.979, 5.104], [6.78, 5.59, 3.188], [8.806, 6.66, 4.722], [7.489, 2.914, 9.134], [0.692, 2.391, 3.501]], "Si": [[8.46, 6.927, 0.648], [9.516, 3.168, 3.08], [2.029, 2.45, 4.376], [3.574, 6.089, 4.126], [2.962, 9.986, 5.686], [4.682, 3.185, 3.723], [7.857, 6.716, 3.392], [0.476, 2.969, 8.251], [2.692, 5.822, 9.261], [0.291, 4.691, 0.511], [7.086, 1.448, 2.65], [8.382, 7.276, 6.199], [2.926, 9.323, 0.883], [8.105, 9.375, 4.288], [2.262, 0.555, 8.463], [8.025, 1.743, 8.129], [5.886, 3.261, 9.048]], "Y": [[4.963, 9.273, 3.024], [1.446, 5.752, 6.345], [0.333, 8.146, 8.979], [5.107, 6.514, 7.599], [5.859, 0.189, 6.952], [7.234, 4.048, 5.799], [1.234, 8.301, 3.265], [3.751, 3.145, 6.99], [6.514, 9.119, 10.012], [5.237, 5.633, 1.416]]}}, "run_times": ["a learned potential's quench at 7 K/ps in LAMMPS, 4 melts to a run, 4 runs (397 atoms): 2,724 to 2,764 s each on 4 vCPUs (Intel Xeon).", "a learned potential's quench of 6 small cells in LAMMPS (79 atoms): 197 s on 4 vCPUs (Intel Xeon).", "r²SCAN relaxation, 6 runs (76 to 79 atoms): 26 to 135 s each on 16 vCPUs (AMD EPYC, Intel Xeon).", "r²SCAN single point, 6 runs (76 to 79 atoms): 5 to 14 s each on 16 vCPUs (AMD EPYC, Intel Xeon).", "HSE06 single point, 6 runs (76 to 79 atoms): 13 to 29 s each on 16 vCPUs (AMD EPYC, Intel Xeon)."]}